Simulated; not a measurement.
{"series": "The size of Br on a site of O in crystals with a gap, at the charge +3", "what_changes": "the host", "about": "These values are gathered from the members' own records, and the series may have further members that aren't given here. A pair of members is compared in the methods that have both. The methods disagree on it if two put it in opposite orders, each by more than any stated margin, and it's otherwise too close to tell if one is within that margin. Signs are counted likewise. A percentage is null where the mean size is within the margin. Agreement between methods doesn't show that they're right.", "quantities": [{"quantity": "the relaxation volume with the Fermi level tied to the conduction band's edge, in Å³", "methods_and_checks": ["Plane-wave PAW DFT, from supercells' stresses, with each method on its own lattice. Against measurements, and as a share of their mean size, HSE06 missed the volumes of 12 dopants in Si, Ge, GaAs and diamond by 20% on average, the pressure shifts of 16 levels in Si, Ge, GaAs and InP by 19%, and the traceless dipoles of 6 defects in Si and diamond by 26%, with every clear sign right. Most of those levels' shifts are largely the band's own. No other host was checked, and so no oxide or nitride."], "members": [{"member": "bixbyite In2O3", "HSE06": 38.6, "DD-r²SCAN": 36.9, "r²SCAN": 37.2}, {"member": "monoclinic HfO2", "HSE06": 12.6, "DD-r²SCAN": 14.5, "r²SCAN": 14.1}], "agreement": {"margin": 0.7, "all methods": {"on_each_member's_sign": {"agree": 2, "disagree": 0}, "on_each_pair's_order": {"agree": 1, "disagree": 0}}, "DD-r²SCAN against HSE06": {"on_each_member's_sign": {"agree": 2, "disagree": 0}, "on_each_pair's_order": {"agree": 1, "disagree": 0}, "mean_difference": 0.1, "mean_absolute_difference_as_percent_of_the_mean_size": 7.0, "mean_absolute_difference_in_changes_between_members_as_percent_of_their_mean_size": 13.8}, "r²SCAN against HSE06": {"on_each_member's_sign": {"agree": 2, "disagree": 0}, "on_each_pair's_order": {"agree": 1, "disagree": 0}, "mean_difference": 0.05, "mean_absolute_difference_as_percent_of_the_mean_size": 5.7, "mean_absolute_difference_in_changes_between_members_as_percent_of_their_mean_size": 11.2}}}]}